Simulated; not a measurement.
{"formula": "Li2Ba2USe5", "space_group": "C2/m", "property": "orbital make-up of the electronic states", "method": {"name": "r²SCAN+rVV10, with Löwdin's projections of the states", "program": "our DFT code", "known_error": "In our tests on 61 crystals, our DFT code and VASP agreed within 0.05 eV on a centre and 1 point on a share nine times in ten, but another choice of orbitals often changes a share by 10 to 60% of itself, and typically moves a centre by 0.1 eV, or by 0.3 for an early metal's d and 0.7 for a metal's p."}, "notes": ["Our DFT code projects the states on free atoms' orbitals, made orthogonal by Löwdin's method, and our own script averages over energy, so counts and shares are approximate.", "A shell's centre is the mean energy of the middle 80% of its filled states, over all its element's atoms, and its marks are the means around their 10% and 90% points. Its count includes its share of the bonds, so a formally empty shell has one too.", "Energies are from the valence-band top, and states are counted down to −12 eV, or −17 for Ba 5p, U 6d and Se 4p. A shell may have gaps between its marks, so its centre is a mean and needn't be a level. Weight in a distant band can pull a mark far out, and the centre too.", "In reality the 5f states of U are much changed by spin–orbit coupling and by correlation, which are left out, so their figures are only a rough guide.", "The shares of the highest filled and the lowest empty state are means over any states that are degenerate with them. Those within 0.3 eV can differ, since a flatter band nearby can outweigh that state.", "The rest of the states lies in shells that aren't named, such as most elements' outer s, or in no orbital, as between the atoms. Most metals' empty p shells aren't projected on, so their neighbours' counts and shares take in part of that weight.", "The empty d shell of Ba is projected on for the shares, and not for the counts.", "The d shells of Ba and U are wide enough to take in part of the neighbours' states, so their weight in the filled states can be too high.", "These states are calculated without spin–orbit coupling, which would split Ba 5p and Se 4p.", "The remaining notes are on the crystal's structure and ground state.", "A partly filled 5f shell has several states in r²SCAN, and a calculation can end in one that is up to 0.1 eV per atom above the lowest, with another gap and another ranking of the magnetic orders.", "The ground state's moments on uranium are the spins alone, without the orbital moments that spin–orbit coupling brings. The real moments on uranium, and their order, may be quite different, or they may vanish.", "r²SCAN puts the filled 5f levels of uranium too high and the empty ones too low, so the real gap may be much wider than r²SCAN's.", "With spin–orbit coupling a gap in r²SCAN+rVV10 is usually too narrow, so it needn't be nearer the real one than the gap without.", "r²SCAN+rVV10 can choose the wrong magnetic order, or give one to a crystal that really has none."], "values": {"filled_shells": {"Ba 5p": {"electrons_per_atom": 6.0, "centre_eV": -13.11, "lower_mark_eV": -13.7, "upper_mark_eV": -12.0}, "U 6d": {"electrons_per_atom": 2.4, "centre_eV": null, "lower_mark_eV": null, "upper_mark_eV": -2.2}, "U 5f": {"electrons_per_atom": 2.9, "centre_eV": -0.91, "lower_mark_eV": -2.4, "upper_mark_eV": -0.2}, "Se 4p": {"electrons_per_atom": 5.0, "centre_eV": -2.41, "lower_mark_eV": -3.6, "upper_mark_eV": -1.4}}, "shares_within_0.3_eV_of_the_valence_band_top_percent": {"U 5f": 82, "Se 4p": 12, "U 6d": 3, "Ba 5d": 2, "the rest": 1}, "shares_within_0.3_eV_of_the_conduction_band_bottom_percent": {"U 5f": 76, "Se 4p": 17, "Ba 5d": 3, "U 6d": 1, "the rest": 3}, "shares_of_the_highest_filled_state_percent": {"U 5f": 80, "Se 4p": 18, "the rest": 1}, "shares_of_the_lowest_empty_state_percent": {"U 5f": 76, "Se 4p": 17, "Ba 5d": 3, "the rest": 4}}, "structure": {"cell": {"a": 14.147, "b": 4.334, "c": 10.089, "beta": 118.52}, "sites": [["Li", "4i", 0.4269, 0, 0.6757], ["Ba", "4i", 0.1703, 0, 0.7186], ["U", "2a", 0, 0, 0], ["Se", "2d", 0, 0.5, 0.5], ["Se", "4i", 0.1585, 0, 0.3006], ["Se", "4i", 0.3917, 0, 0.0645]], "relaxed_in": "r²SCAN+rVV10", "starting_structure": "a guess, made by putting other elements into another crystal's structure, and relaxing or resizing it with learned potentials"}, "ground_state": {"method": "r²SCAN+rVV10", "program": "our DFT code", "energy_above_hull_meV_per_atom": 0, "magnetic_order": "antiferromagnetic"}, "notes_on_the_results": {"notes": ["Part of U 6d lies far down, among the s bands, which pull its lower mark down to −12.7 eV, and can pull its centre too, which comes out at −4.35 eV, so neither is given as a value.", "The highest energy at which Ba 5p holds most of the states is −12.88 eV, with no empty range between that and the next filled states."]}, "run_times": {"this_property": ["Our DFT code, r²SCAN+rVV10 single point with density of states, 2 runs (20 atoms, 7×7×7 k-mesh, 14×14×14 k-mesh for the density of states, spin-polarised): 13 to 15 min each on 32 vCPUs (Intel Xeon).", "Of these, the runs added for the analysis of the shells (methods run: r²SCAN+rVV10) used 7.0 vCPU-hours.", "Of these, the runs added for the analysis of the band edges (methods run: r²SCAN+rVV10) used 7.9 vCPU-hours.", "A calculation may also rest on runs that weren't added for it."]}}